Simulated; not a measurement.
{"formula": "Ba2AsAt", "space_group": "R-3m", "property": "Bader charges", "method": {"name": "r²SCAN+rVV10, with Bader's analysis of the density", "program": "our DFT code", "known_error": "In our tests on over 100 crystals, our DFT code's and VASP's mean charges of an element differed by 0.01 e in the median, and by about 0.3 e at most, in perchlorates, where our DFT code's match a calculation with all the electrons."}, "notes": ["A Bader charge is not an oxidation state: in a salt it's usually smaller, and in an alloy it also counts how the atoms share the space.", "Our own script averages the atoms' charges, and gives any maximum of the density on a bond between two like atoms of a non-metal or metalloid to those atoms.", "The values leave out spin–orbit coupling.", "The remaining notes are on the crystal's structure and ground state.", "Nearly all the compounds of At from which the hull is built are copies of like elements' compounds, so a missing competing phase is likelier than usual.", "Spin–orbit coupling, left out unless a result names it, is strong in At. In our r²SCAN tests it raised four astatides' formation energies by 0.2 eV per At atom, lowered KAtF₄'s by as much, and narrowed the astatides' gaps by up to 0.9 eV.", "The gap in r²SCAN+rVV10 is typically 20 to 30% too narrow, by our tests."], "values": {"mean_charges_e": {"Ba": 1.34, "As": -1.88, "At": -0.8}, "mean_basin_volumes_Å3": {"Ba": 30.8, "As": 48.5, "At": 59.8}}, "structure": {"cell": {"a": 4.831, "c": 25.221}, "sites": [["Ba", "6c", 0, 0, 0.2666], ["As", "3a", 0, 0, 0], ["At", "3b", 0, 0, 0.5]], "relaxed_in": "r²SCAN+rVV10", "starting_structure": "a guess, made by putting other elements into another crystal's structure, with its cell estimated from like compounds, by learned potentials and a fit to DFT's volumes"}, "ground_state": {"method": "r²SCAN+rVV10", "program": "our DFT code", "energy_above_hull_meV_per_atom": 0, "magnetic_order": "none"}, "run_times": {"this_property": ["Our DFT code, r²SCAN+rVV10 single point with Bader charges (4 atoms, 256 k-points): 31 s on 4 vCPUs (Intel Xeon)."]}}